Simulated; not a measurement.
{"property": "local vibrational modes of a defect", "host": "wurtzite AlN", "formula": "AlN", "defect": "Si on a site of Al paired with a vacancy of N", "symbol": "Si_Al–v_N", "charge": "-1", "space_group_of_the_host": "P6_3mc", "series": ["Local modes of Si on a site of Al paired with another defect, in wurtzite AlN", "Local modes of Si_Al–v_N in wurtzite AlN, by charge", "Local modes of Si_Al–v_N(-1) across hosts"], "method": "Every value is calculated by DFT, and not measured, in the plane-wave PAW program VASP 6.6.1, and is in the meta-GGA r²SCAN unless it's under another method's name. The cell has 72 sites, on the lattice of r²SCAN in our DFT code, with one mean-value k-point, a cutoff of 500 eV and the PAW files Al, N_GW_new and Si. Its charge has a uniform background, and its forces no correction for that. Each run began with a rough one in PBEsol, from neutral atoms, whose mismatch in charge can set off a BRMIX warning there. The form and spin that it starts from were the lowest at this charge in HSE06, in a search of many sites, shapes and spins in our DFT code, on an earlier build, in which this charge is stable for some Fermi levels. That leaves out states whose carrier spreads into the host's bands. Such a search misses a lower form in about 4% of cases. r²SCAN relaxed that start, and moved the light atom (Si#1) by ±0.02 Å along three axes. The other force constants began as the perfect supercell's in r²SCAN, with guessed springs for new bonds. Those that a local mode needs were then calculated, by further moves along it, until at least 95% of it lay along calculated moves. That analysis is by our own code. To compare methods, the screened hybrid HSE06 and the GGAs PBEsol and RPBE were each set to relax the defect in that cell, and to move it there along the highest of those modes, up to three (only the highest of a degenerate set), allowing for a small change in their shape. All keep that one lattice. Each method's own would change its values. There is no dispersion term, spin–orbit coupling, temperature or zero-point expansion of the lattice.", "lab_check": "For modes of heavier atoms, r²SCAN passed a check against 45 measured lines in semiconductors, with none in an oxide. It found no mode for one. Its harmonic values of the rest were 2.0% off on average and 9% at worst, and its changes between defects in one host were 8% off, with the right sign in 269 of the 270 that were over 3%. HSE06 was about 2% off, and PBEsol and RPBE 3 to 4% too low. Over both H and heavier atoms, 45 isotope shifts were 4.6% off. Most of the measured lines were read in abstracts, reviews and tables, and no mode in a gap of the host's bands was among them.", "known_error": "In 95 defects in oxides, nitrides and other crystals with wide gaps, a cell of about twice this size changed local modes by 0.5% on average and 2.6% at most, but for one that relaxed otherwise. A 2×2×2 k-mesh changed those of about 120 defects by 0.2% on average and 3% at most. Harder PAW files at 950 eV changed 115 defects' modes by 0.5% on average and 7% at most. Moving every atom changed three defects' by at most 0.2%. A mode near a band's edge can count as local in one cell and not in another, and one can be missed if it's weakly localised, above all in a gap, or if it lies mostly on a displaced neighbour. Under 1,000 cm⁻¹ HSE06's values, which come from its forces, are now and then rough. ", "definitions": "A local mode here lies outside the perfect crystal's phonon bands (over 1% above their top, or in a gap and 2.5% clear of them), and has at least 30% of its kinetic energy on the light atoms and their neighbours. The defect's other atoms may have modes of their own, which are given apart, and only where they were calculated and lie over 2% above the bands. The point group is that of the atoms within about 3 Å of the defect, to 0.05 Å. Modes that it makes degenerate are given as one, at their mean, since the cell's shape and its k-points can split them, and can lower the point group too. Wavenumbers are harmonic unless they're called anharmonic, and are for each element's commonest isotope. Whether a mode shows in infrared absorption or Raman scattering isn't calculated. A light atom's force constants and own wavenumbers are with every other atom held, along its three principal axes, and aren't lines of a spectrum. Its quartiles are those of the wavenumbers among which its kinetic energy along that axis is shared once all atoms move. Inside the host's bands these are rough, since they rest mostly on the perfect crystal's force constants, and are no sharp lines. A small v is a vacancy.", "structure_in_r²SCAN": {"shape": "One Si lies on a 4-fold site of Al, with 3 N at 1.83 to 1.86 Å. A 4-fold site of N is empty, 1.87 Å from the Si.", "point_group": "Cs", "atoms_Å": {"Si#1": "0.000 0.000 0.000", "N#2": "1.448 -0.842 -0.728", "N#3": "-1.530 -0.822 -0.674", "N#4": "-0.058 1.735 -0.676", "N#5": "1.476 -2.603 1.856", "N#6": "-0.060 1.916 -5.512", "N#7": "2.999 0.029 1.855", "N#8": "-1.692 -0.903 -5.517"}, "largest_force_left_eV/Å": 0.01}, "electrons_in_r²SCAN": {"net_spin_μB": 1, "least_gap_within_one_spin_at_the_k_point_eV": 1.31, "energies_of_other_net_spins_above_it_unrelaxed_eV": {"3 μB": 1.08}}, "top_of_the_host's_phonon_bands_in_r²SCAN": "898 cm⁻¹, from the force constants of a perfect cell of 160 sites. Those lack the long-range field of the longest longitudinal optical waves, which may lie higher, or in a gap. Without that field a gap among the optical bands can also close, and a mode in it then isn't listed.", "local_modes": [{"r²SCAN_wavenumber_cm⁻¹": 602, "degeneracy": 1, "lies": "in the gap between the host's phonon bands, from 577 to 623 cm⁻¹", "motion": "It's mostly a motion of other atoms, with under a tenth of its kinetic energy on Si#1.", "shares_of_its_kinetic_energy": {"N#4": 0.27, "N#3": 0.11, "N#5": 0.08, "N#7": 0.06, "Si#1": 0.05}, "moves_for_a_longest_of_1": {"Si#1": "0.16 -0.19 0.17", "N#2": "0.01 0.17 -0.14", "N#3": "-0.43 -0.22 -0.41", "N#4": "-0.01 0.90 -0.44", "N#5": "-0.11 0.51 0.08", "N#6": "-0.01 -0.10 0.09", "N#7": "-0.45 -0.13 0.11", "N#8": "0.09 0.04 0.09"}, "changes_of_bonds_with_those_moves": {"Si#1–N#2": -0.16, "Si#1–N#4": 1.24, "Si#1–N#3": 0.7}, "isotopes_in_r²SCAN": [{"change": "³⁰Si in place of ²⁸Si at Si#1", "wavenumber_cm⁻¹": 601, "shift_cm⁻¹": -1.0}, {"change": "¹⁵N in place of ¹⁴N at N#4", "wavenumber_cm⁻¹": 598, "shift_cm⁻¹": -3.5}], "by_method_cm⁻¹": {"r²SCAN": 602, "HSE06": 605, "PBEsol": 595, "RPBE": 599}, "methods'_range_as_%_of_their_mean": 1.7}, {"r²SCAN_wavenumber_cm⁻¹": 593, "degeneracy": 1, "lies": "in the gap between the host's phonon bands, from 577 to 623 cm⁻¹", "shares_of_its_kinetic_energy": {"N#3": 0.26, "N#4": 0.16, "Si#1": 0.1, "N#8": 0.08, "N#6": 0.07}, "moves_for_a_longest_of_1": {"Si#1": "0.23 0.38 0.03", "N#2": "0.05 0.08 -0.09", "N#3": "-0.67 -0.62 -0.42", "N#4": "-0.23 -0.70 0.30", "N#5": "0.02 0.10 0.00", "N#6": "0.02 -0.19 0.50", "N#7": "-0.15 -0.01 0.06", "N#8": "-0.18 -0.07 -0.53"}, "changes_of_bonds_with_those_moves": {"Si#1–N#4": -1.08, "Si#1–N#3": 1.34}, "isotopes_in_r²SCAN": [{"change": "³⁰Si in place of ²⁸Si at Si#1", "no_value": "It then mixes with other modes, or no longer counts as local."}], "by_method_cm⁻¹": {"r²SCAN": 593, "HSE06": 601, "PBEsol": 590, "RPBE": 592}, "methods'_range_as_%_of_their_mean": 1.9}], "light_atoms_in_r²SCAN": [{"atom": "Si#1", "neighbours_Å": {"N#2": 1.827, "N#4": 1.863, "N#3": 1.863}, "principal_axes": [{"axis": "-0.66 0.39 0.64", "force_constant_eV/Å²": 18.8, "own_wavenumber_cm⁻¹": 427, "quartiles_cm⁻¹": [260, 330, 480]}, {"axis": "-0.54 0.36 -0.76", "force_constant_eV/Å²": 16.0, "own_wavenumber_cm⁻¹": 395, "quartiles_cm⁻¹": [260, 350, 430]}, {"axis": "0.53 0.85 0.03", "force_constant_eV/Å²": 15.0, "own_wavenumber_cm⁻¹": 382, "quartiles_cm⁻¹": [230, 300, 460]}]}], "bonds_by_method_Å": {"mean from Si#1 to N#2, N#4 and N#3": {"r²SCAN": 1.851, "HSE06": 1.846, "PBEsol": 1.854, "RPBE": 1.854}}, "host_crystal": {"primitive_cell_Å": ["3.1071 0.0000 0.0000", "-1.5536 2.6908 0.0000", "0.0000 0.0000 4.9789"], "supercell_matrices": {"72 sites": [[-3, -1, -1], [3, 1, -1], [0, -3, 1]]}}, "run_times": ["r²SCAN relaxation, force constants and local modes, in VASP, in the small cell (71 atoms): 5,152 s on 16 vCPUs (AMD EPYC).", "HSE06 relaxation and displacements, in VASP, in the small cell (71 atoms): 619 s on 32 vCPUs (Intel Xeon).", "PBEsol relaxation and displacements, in VASP, in the small cell (71 atoms): 254 s on 16 vCPUs (AMD EPYC).", "RPBE relaxation and displacements, in VASP, in the small cell (71 atoms): 522 s on 16 vCPUs (AMD EPYC).", "r²SCAN single point at another spin, in VASP, in the small cell (71 atoms): 63 s on 16 vCPUs (AMD EPYC)."]}